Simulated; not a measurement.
{"formula": "CaIrAl2", "space_group": "Pnma", "property": "orbital make-up of the electronic states", "method": {"name": "r²SCAN, with Löwdin's projections of the states", "program": "our DFT code", "known_error": "In our tests on 61 crystals, our DFT code and VASP agreed within 0.05 eV on a centre and 1 point on a share nine times in ten, but another choice of orbitals often changes a share by 10 to 60% of itself, and typically moves a centre by 0.1 eV, or by 0.3 for an early metal's d and 0.7 for a metal's p."}, "notes": ["Our DFT code projects the states on free atoms' orbitals, made orthogonal by Löwdin's method, and our own script averages over energy, so counts and shares are approximate.", "A shell's centre is the mean energy of the middle 80% of its filled states, over all its element's atoms, and its marks are the means around their 10% and 90% points. Its count includes its share of the bonds, so a formally empty shell has one too.", "Energies are from the Fermi level, and states are counted down to −12 eV, or −17 for Al 3p. A shell may have gaps between its marks, so its centre is a mean and needn't be a level. Weight in a distant band can pull a mark far out, and the centre too.", "Densities of states are of both spins, and are converged to about 5%, except beside narrow peaks and in dips. Those at the Fermi level are averaged over about 0.1 eV, so beside a steep edge they take in its tail.", "The rest of the states lies in shells that aren't named, such as most elements' outer s, or in no orbital, as between the atoms. Most metals' empty p shells aren't projected on, so their neighbours' counts and shares take in part of that weight.", "The empty d shell of Ca is projected on for the shares, and not for the counts.", "The d shell of Ca is wide enough to take in part of the neighbours' states, so its weight at the Fermi level can be too high.", "These states are calculated without spin–orbit coupling, which would split Ir 5d."], "caution": "The crystal's structure or ground state is in some doubt; see the notes after the results.", "values": {"filled_shells": {"Ir 5d": {"electrons_per_atom": 8.3, "centre_eV": -3.13, "lower_mark_eV": -4.8, "upper_mark_eV": -1.7}, "Al 3p": {"electrons_per_atom": 2.4, "centre_eV": -3.26, "lower_mark_eV": -6.7, "upper_mark_eV": -0.7}}, "states_at_the_fermi_level_per_eV_per_atom": 0.21, "mean_states_per_eV_per_atom_in_ranges_from_the_fermi_level": {"−1.5 to 0 eV": 0.39, "−0.3 to 0 eV": 0.2, "0 to 0.3 eV": 0.25, "0 to 1.5 eV": 0.41}, "shares_at_the_fermi_level_percent": {"Al 3p": 45, "Ir 5d": 25, "Ca 3d": 20, "the rest": 10}, "states_at_the_fermi_level_per_eV_per_atom_of_its_element": {"Ca 3d": 0.16, "Ir 5d": 0.21, "Al 3p": 0.18}}, "structure": {"cell": {"a": 7.592, "b": 6.881, "c": 5.815}, "sites": [["Ca", "4c", 0.0375, 0.25, 0.1047], ["Ir", "4c", 0.3657, 0.25, 0.8555], ["Al", "8d", 0.1555, 0.0562, 0.596]], "relaxed_in": "r²SCAN", "starting_structure": "a guess, made by putting other elements into another crystal's structure, and relaxing or resizing it with learned potentials"}, "ground_state": {"method": "r²SCAN", "program": "our DFT code", "energy_above_hull_meV_per_atom": 0, "magnetic_order": "none"}, "notes_on_the_results": {"notes": ["Within 1.5 eV of the Fermi level the density of states, per eV and atom and averaged over about 0.1 eV, is highest (0.56) at −1.00 eV. Within 1.5 eV of the Fermi level it is lowest (0.18) at −0.10 eV.", "The remaining notes are on the crystal's structure and ground state.", "Learned potentials relaxed some other structures of this formula and put them higher, and DFT didn't calculate them, so one may still be lower."]}, "run_times": {"this_property": ["Our DFT code, r²SCAN single point with density of states, 2 runs (16 atoms, 150 k-points, 1,080-point k-mesh for the density of states): 37 to 38 s each on 16 vCPUs (AMD EPYC).", "Of these, the runs added for the analysis of the shells (methods run: r²SCAN) used 10 vCPU-minutes.", "Of these, the runs added for the analysis of the Fermi level (methods run: r²SCAN) used 9.9 vCPU-minutes.", "A calculation may also rest on runs that weren't added for it."]}}